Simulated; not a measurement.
{"formula": "Sc5NiIn2", "space_group": "Pbam", "property": "orbital make-up of the electronic states", "method": {"name": "r²SCAN, with Löwdin's projections of the states", "program": "our DFT code", "known_error": "In our tests on 61 crystals, our DFT code and VASP agreed within 0.05 eV on a centre and 1 point on a share nine times in ten, but another choice of orbitals often changes a share by 10 to 60% of itself, and typically moves a centre by 0.1 eV, or by 0.3 for an early metal's d and 0.7 for a metal's p."}, "notes": ["Our DFT code projects the states on free atoms' orbitals, made orthogonal by Löwdin's method, and our own script averages over energy, so counts and shares are approximate.", "A shell's centre is the mean energy of the middle 80% of its filled states, over all its element's atoms, and its marks are the means around their 10% and 90% points. Its count includes its share of the bonds, so a formally empty shell has one too.", "Energies are from the Fermi level, and states are counted down to −12 eV, or −17 for Sc 3d, In 5s and In 5p. A shell may have gaps between its marks, so its centre is a mean and needn't be a level. Weight in a distant band can pull a mark far out, and the centre too.", "Densities of states are of both spins, and are converged to about 5%, except beside narrow peaks and in dips. Those at the Fermi level are averaged over about 0.1 eV, so beside a steep edge they take in its tail.", "The rest of the states lies in shells that aren't named, such as most elements' outer s, or in no orbital, as between the atoms. Most metals' empty p shells aren't projected on, so their neighbours' counts and shares take in part of that weight.", "The d shell of Sc is wide enough to take in part of the neighbours' states, so its weight in the filled states and at the Fermi level can be too high.", "These states are calculated without spin–orbit coupling, which would split In 5p."], "caution": "The crystal's structure or ground state is in some doubt; see the notes after the results.", "values": {"filled_shells": {"Sc 3d": {"electrons_per_atom": 1.8, "centre_eV": -1.44, "lower_mark_eV": -3.8, "upper_mark_eV": -0.2}, "Ni 3d": {"electrons_per_atom": 8.8, "centre_eV": -2.14, "lower_mark_eV": -2.6, "upper_mark_eV": -1.4}, "In 5s": {"electrons_per_atom": 1.3, "centre_eV": -5.92, "lower_mark_eV": -7.2, "upper_mark_eV": -3.1}, "In 5p": {"electrons_per_atom": 2.8, "centre_eV": -2.01, "lower_mark_eV": -4.3, "upper_mark_eV": -0.5}}, "states_at_the_fermi_level_per_eV_per_atom": 0.71, "mean_states_per_eV_per_atom_in_ranges_from_the_fermi_level": {"−1.5 to 0 eV": 0.8, "−0.3 to 0 eV": 0.75, "0 to 0.3 eV": 0.83, "0 to 1.5 eV": 1.13}, "shares_at_the_fermi_level_percent": {"Sc 3d": 70, "In 5p": 11, "Ni 3d": 8, "the rest": 11}, "states_at_the_fermi_level_per_eV_per_atom_of_its_element": {"Sc 3d": 0.79, "Ni 3d": 0.43, "In 5s": 0.013, "In 5p": 0.32}}, "structure": {"cell": {"a": 6.285, "b": 11.763, "c": 4.647}, "sites": [["Sc", "2a", 0, 0, 0], ["Sc", "4g", 0.0999, 0.2862, 0], ["Sc", "4h", 0.1756, 0.588, 0.5], ["Ni", "2c", 0, 0.5, 0], ["In", "4h", 0.1345, 0.8455, 0.5]], "relaxed_in": "r²SCAN", "starting_structure": "a guess, made by putting other elements into a known structure and scaling its cell"}, "ground_state": {"method": "r²SCAN", "program": "our DFT code", "energy_above_hull_meV_per_atom": 75, "magnetic_order": "antiferromagnetic", "kind_of_order_is_decided_in_this_method": false}, "notes_on_the_results": {"notes": ["Within 1.5 eV of the Fermi level the density of states, per eV and atom and averaged over about 0.1 eV, is highest (1.51) at +0.75 eV. Within 1.5 eV of the Fermi level it is lowest (0.63) at −0.55 eV.", "The remaining notes are on the crystal's structure and ground state.", "The magnetic order is undecided, since the lowest states are too close to rank with confidence. DFT often gives a metal weak moments that the real one lacks, so this one's may not be real."]}, "run_times": {"this_property": ["Our DFT code, r²SCAN single point with density of states (32 atoms, 144 k-points, 462-point k-mesh for the density of states, spin-polarised): 35 min on 16 vCPUs (Intel Xeon)."]}}